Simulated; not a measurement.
{"material": "I4₁/amd Sn(110) on Pnma Bi₂S₃(100)", "family": "metals on semiconductors and insulators", "design": {"substrate": "Bi2S3", "film": "Sn", "fit": 1}, "method": "One abrupt interface between two stoichiometric slabs in vacuum, at 0 K, with the film strained to the substrate. Indices are on the axes of each space group's standard setting. Each crystal was relaxed beforehand in r²SCAN+rVV10 in VASP. The learned potential PET-MAD ranked its faces and endings, and with D3 chose the arrangement, and but for magnetic metals and some other magnets set the film's thinning and inner displacements and each slab's far face, which DFT holds as they are. r²SCAN+rVV10 in our DFT code (PAW, 480 eV, dipole correction) relaxed up to 6 Å on each side of the interface, and the same atoms of each slab alone, for up to three pairs of endings. The values are those of the pair with the highest work of separation less the cost of its two cuts, which is the potential's less what the bare slabs gain in DFT. Band edges are those of the unstrained bulk crystals in HSE06, plus any spin–orbit shift, lined up by the atoms' potentials in each slab's middle, and followed to the interface along any field there. The spin–orbit shifts of Bi₂S₃ are HSE06's own, on that build. They're how far the whole zone's edges move, against the mean potential, when the coupling is turned on.", "check_against_measurements": {"summary": "The barriers were compared with published measurements on 249 pairs, whatever face was measured and with a pair's two barriers related by its measured gap, and were 0.45 eV off for electrons and 0.53 for holes (root mean square), with the largest misses on wide gaps. Their differences between two substrates under one metal beat predicting none, though for electrons only narrowly without the gaps of over 5 eV, but those between two metals on one substrate didn't: they were 0.44 eV off against 0.38, though 70% of those measured at 0.2 eV or more had the right sign. The works were compared with those of 62 pairs, mostly from liquid drops on ceramics or glass and then raised by 28% (the median by which the solid metals' calculated surface energies exceed their liquids' measured surface tensions), and were 0.76 J/m² too high on average, most of all on nitrides, SiC and diamond, and their differences were worse than predicting none (1.04 against 0.54 J/m²). The dipole is unchecked. Where two metals' barriers were calculated to differ by 0.65 eV or more, the measured difference was typically a third of that, so a ranking of metals is the calculation's, and may not hold in real contacts. The 25 electron barriers that were calculated at 0.6 eV or less, with 1.5 eV or more for holes, were 0.5 eV too low on average. About a fifth of the library was added after this comparison: most of its magnets, ordered alloys and semimetals, every crystal of over 24 atoms, and those with Pr, Nd or a noble gas. Eleven electron barriers with those metals, seven of them Cr's, were then 0.77 eV off, or 0.43 without Cr on BN, which was 2.2 eV too low. Three more were stopped unfinished.", "properties": {"electron barrier": {"bar": "missed, with an error in a change of substrate of 0.63 eV, against a bar of 0.40 and 1.31 for predicting no change", "least_change_taken_as_resolved": "0.65 eV"}, "hole barrier": {"bar": "missed, with an error in a change of substrate of 0.80 eV, against a bar of 0.40 and 1.71 for predicting no change", "least_change_taken_as_resolved": "0.8 eV"}}, "failed": {"a barrier's change between two metals on one substrate": "an error of 0.44 eV, against a bar of 0.40 and 0.38 for predicting no change", "work of separation": "an error in a change of 1.04 J/m², against a bar of 0.45 and 0.54 for predicting no change"}}, "known_limit": "Against measurements of liquid metals on crystals with a gap, this method's works of separation did worse than predicting no change. They are those of ideal, clean faces, and can be many times the measured ones, above all on diamond, SiC and nitrides.", "warnings": ["Nothing tests how far the two crystals would react in time, or whether this interface could be grown. Other faces, endings or oxygen contents can give very different values."], "caution": "Some of these results are doubtful; see the notes after them.", "substrate": {"formula": "Bi2S3", "space_group": "Pnma", "lattice_lengths_A": [11.379, 3.986, 11.102], "face": "(100)", "cells_in_the_ending": 1, "outer_planes_before_relaxing": "S, Bi at 0.6 Å, S at 1.0 Å, S at 1.9 Å", "on_the_relaxed_bare_face": "each element's outermost atom lies at a depth of 0.0 Å for S and 0.8 Å for Bi", "hse06_gap_eV": 1.47, "r2scan_rvv10_gap_without_spin_orbit_coupling_eV": 1.64, "spin_orbit_coupling_included": true, "bare_ionisation_energy_eV": 6.12, "bare_electron_affinity_eV": 4.66}, "film": {"formula": "Sn", "space_group": "I4_1/amd", "lattice_lengths_A": [5.836, 5.836, 3.185], "face": "(110)", "cells_in_the_ending": 1, "outer_planes_before_relaxing": "Sn, Sn at 2.1 Å", "note": "The lattice lengths are the unstrained crystal's, and the bare levels the strained film's.", "bare_work_function_eV": 4.53}, "fit": "7 cells of Sn(110) on 2 of Bi₂S₃(100), with [1-10] along [010], in 88.5 Å² and 122 atoms; the film is strained by −0.4% and −3.4% in the plane and +1.8% along its normal", "values": {"electron_barrier_eV": null, "hole_barrier_eV": null, "work_of_separation_J_per_m2": 0.45, "shortest_distance_across_A": 2.67, "interface_dipole_eV": null}, "standard_errors": {"electron_barrier_eV": null, "hole_barrier_eV": null, "interface_dipole_eV": null}, "definitions": {"electron_barrier_eV": "The substrate's conduction edge less the Fermi level.", "hole_barrier_eV": "The Fermi level less the substrate's valence edge.", "work_of_separation_J_per_m2": "The energy to part the interface into two relaxed slabs, with the film still strained.", "shortest_distance_across_A": "The shortest distance between an atom of the substrate and one of the film.", "interface_dipole_eV": "How far joining raises the film's levels against the substrate's, from where a common vacuum level puts them.", "standard_errors": "Rough allowances for tied endings, a field in a slab, charge in r²SCAN's bands or a semimetal's gap on the k-mesh. They aren't statistical, and leave out the method's own error."}, "search": ["the learned potential PET-MAD, with D3's dispersion, relaxed 32 placings, and has a work of separation of 0.44 J/m² for this one", "Bi₂S₃ ends, before relaxing and in one cell of its face, in S, Bi at 0.6 Å, S at 1.0 Å, S at 1.9 Å", "Sn ends, before relaxing and in one cell of its face, in Sn, Sn at 2.1 Å"], "other_endings": [], "bonding": "shortest distance across 2.67 Å (Sn–S, the film's atom first); contacts within 1.17 times their covalent radii and 0.7 Å of both atoms' shortest: Sn–S 3.4 per nm² at 2.67–2.84 Å, Sn–Bi 2.3 per nm² at 3.06–3.22 Å", "structure": {"cell_A": [[-7.972, 0.0, 0.0], [-3.986, -11.102, 0.0], [0.0, 0.0, 48.0]], "symbols": "S Bi S S Bi Bi S S Bi S S Bi S S Bi Bi S S Bi S S Bi S S Bi Bi S S Bi S S Bi S S Bi Bi S S Bi S S Bi S S Bi Bi S S Bi S S Bi S S Bi Bi S S Bi S S Bi S S Bi Bi S S Bi S S Bi S S Bi Bi S S Bi S Sn Sn Sn Sn Sn Sn Sn Sn Sn Sn Sn Sn Sn Sn Sn Sn Sn Sn Sn Sn Sn Sn Sn Sn Sn Sn Sn Sn Sn Sn Sn Sn Sn Sn Sn Sn Sn Sn Sn Sn Sn Sn", "substrate_atoms": 80, "positions_from_the_learned_potential_A": [[-6.98, -8.99, 6.66], [-4.99, -10.62, 7.42], [-4.99, -6.05, 7.62], [-6.98, -1.44, 8.64], [-6.99, -7.26, 8.83], [-4.99, -3.55, 9.4], [-4.99, -9.64, 9.76], [-6.98, -4.91, 10.59], [-6.98, -0.29, 10.99], [-4.99, -2.1, 11.64], [-6.98, -7.69, 12.45], [-4.98, -5.91, 13.06], [-4.98, -10.47, 13.5], [-6.98, -4.12, 14.33], [-6.98, -9.17, 14.72], [-4.98, -1.94, 15.05], [-4.98, -6.98, 15.45], [-6.98, -0.63, 16.28], [-6.98, -5.19, 16.71], [-4.98, -3.41, 17.33], [-6.98, -8.96, 18.14], [-4.98, -10.74, 18.75], [-4.98, -6.18, 19.19], [-6.98, -1.43, 20.02], [-6.98, -7.49, 20.41], [-4.98, -3.62, 20.74], [-4.98, -9.67, 21.14], [-6.98, -4.92, 21.97], [-6.98, -0.36, 22.4], [-4.98, -2.14, 23.02], [-6.96, -7.63, 23.88], [-4.94, -5.78, 24.4], [-4.94, -10.44, 24.94], [-6.92, -4.0, 25.62], [-6.94, -9.09, 26.09], [-4.98, -1.9, 26.42], [-4.95, -6.93, 26.83], [-6.98, -0.64, 27.74], [-6.98, -5.21, 28.08], [-4.94, -3.46, 28.77], [-10.97, -8.99, 6.66], [-8.98, -10.62, 7.42], [-8.98, -6.05, 7.62], [-3.0, -1.44, 8.64], [-3.0, -7.26, 8.83], [-8.97, -3.55, 9.4], [-8.98, -9.64, 9.76], [-3.0, -4.91, 10.59], [-3.0, -0.29, 10.99], [-1.0, -2.1, 11.64], [-2.99, -7.69, 12.45], [-8.97, -5.91, 13.06], [-8.97, -10.47, 13.5], [-2.99, -4.12, 14.33], [-10.96, -9.17, 14.72], [-1.0, -1.94, 15.05], [-8.97, -6.98, 15.45], [-2.99, -0.63, 16.28], [-2.99, -5.19, 16.71], [-8.97, -3.41, 17.33], [-10.96, -8.96, 18.14], [-8.97, -10.74, 18.75], [-8.97, -6.18, 19.19], [-2.99, -1.43, 20.02], [-2.99, -7.49, 20.41], [-8.97, -3.62, 20.74], [-8.97, -9.67, 21.14], [-2.99, -4.92, 21.97], [-2.99, -0.36, 22.4], [-1.0, -2.14, 23.02], [-2.94, -7.63, 23.89], [-8.92, -5.79, 24.4], [-8.95, -10.46, 24.97], [-2.99, -4.03, 25.63], [-10.95, -9.08, 26.11], [-0.95, -1.93, 26.39], [-8.93, -6.92, 26.85], [-2.92, -0.58, 27.66], [-2.99, -5.25, 28.03], [-8.96, -3.49, 28.73], [-9.37, -6.22, 41.34], [-3.38, -7.02, 39.3], [-9.36, -7.8, 37.15], [-3.31, -5.81, 34.99], [-9.25, -6.0, 32.8], [-3.47, -6.72, 30.92], [-5.38, -4.63, 41.34], [-7.37, -5.43, 39.3], [-5.38, -6.21, 37.15], [-7.31, -4.17, 35.09], [-5.24, -4.54, 33.03], [-6.84, -6.25, 31.05], [-1.39, -3.05, 41.34], [-3.38, -3.84, 39.3], [-9.36, -4.63, 37.15], [-3.28, -2.6, 34.95], [-1.09, -3.0, 32.95], [-3.6, -2.91, 31.11], [-5.38, -1.46, 41.34], [-7.37, -2.26, 39.3], [-5.38, -3.04, 37.15], [-7.26, -1.05, 35.04], [-5.22, -1.16, 32.95], [-7.59, -1.3, 30.34], [-5.38, -10.98, 41.34], [-3.38, -0.67, 39.3], [-1.39, -1.45, 37.15], [-7.26, -10.62, 35.04], [-5.1, -10.86, 33.07], [-2.43, -0.33, 30.24], [-9.37, -9.39, 41.34], [-11.36, -10.19, 39.3], [-9.36, -10.97, 37.15], [-3.26, -8.95, 35.06], [-9.06, -9.22, 33.08], [-10.76, -9.53, 30.61], [-5.38, -7.8, 41.34], [-7.37, -8.6, 39.3], [-5.38, -9.38, 37.15], [-7.36, -7.28, 34.98], [-5.23, -7.89, 32.99], [-7.88, -8.94, 30.34]], "relaxed_positions_A": [[-6.98, -8.99, 6.66], [-4.99, -10.62, 7.42], [-4.99, -6.05, 7.62], [-6.98, -1.44, 8.64], [-6.99, -7.26, 8.83], [-4.99, -3.55, 9.4], [-4.99, -9.64, 9.76], [-6.98, -4.91, 10.59], [-6.98, -0.29, 10.99], [-4.99, -2.1, 11.64], [-6.98, -7.69, 12.45], [-4.98, -5.91, 13.06], [-4.98, -10.47, 13.5], [-6.98, -4.12, 14.33], [-6.98, -9.17, 14.72], [-4.98, -1.94, 15.05], [-4.98, -6.98, 15.45], [-6.98, -0.63, 16.28], [-6.98, -5.19, 16.71], [-4.98, -3.41, 17.33], [-6.98, -8.96, 18.14], [-4.98, -10.74, 18.75], [-4.98, -6.18, 19.19], [-6.98, -1.43, 20.02], [-6.98, -7.49, 20.41], [-4.98, -3.62, 20.74], [-4.98, -9.67, 21.14], [-6.98, -4.92, 21.97], [-6.98, -0.36, 22.4], [-4.98, -2.14, 23.02], [-6.96, -7.67, 23.86], [-4.93, -5.82, 24.46], [-4.94, -10.5, 24.9], [-6.94, -4.0, 25.56], [-6.95, -9.15, 26.06], [-4.98, -1.97, 26.48], [-4.94, -7.0, 26.84], [-6.99, -0.68, 27.74], [-6.98, -5.24, 28.11], [-4.95, -3.49, 28.8], [-10.97, -8.99, 6.66], [-8.98, -10.62, 7.42], [-8.98, -6.05, 7.62], [-3.0, -1.44, 8.64], [-3.0, -7.26, 8.83], [-8.97, -3.55, 9.4], [-8.98, -9.64, 9.76], [-3.0, -4.91, 10.59], [-3.0, -0.29, 10.99], [-1.0, -2.1, 11.64], [-2.99, -7.69, 12.45], [-8.97, -5.91, 13.06], [-8.97, -10.47, 13.5], [-2.99, -4.12, 14.33], [-10.96, -9.17, 14.72], [-1.0, -1.94, 15.05], [-8.97, -6.98, 15.45], [-2.99, -0.63, 16.28], [-2.99, -5.19, 16.71], [-8.97, -3.41, 17.33], [-10.96, -8.96, 18.14], [-8.97, -10.74, 18.75], [-8.97, -6.18, 19.19], [-2.99, -1.43, 20.02], [-2.99, -7.49, 20.41], [-8.97, -3.62, 20.74], [-8.97, -9.67, 21.14], [-2.99, -4.92, 21.97], [-2.99, -0.36, 22.4], [-1.0, -2.14, 23.02], [-2.94, -7.66, 23.85], [-8.91, -5.83, 24.47], [-8.94, -10.53, 24.93], [-2.99, -4.08, 25.62], [-10.95, -9.12, 26.05], [-0.96, -2.02, 26.44], [-8.94, -6.99, 26.86], [-2.94, -0.62, 27.68], [-3.0, -5.3, 28.1], [-8.95, -3.53, 28.75], [-9.29, -6.22, 41.38], [-3.31, -7.02, 39.33], [-9.29, -7.8, 37.18], [-3.26, -5.56, 35.08], [-9.42, -6.14, 32.77], [-3.56, -6.85, 30.87], [-5.3, -4.64, 41.38], [-7.3, -5.44, 39.33], [-5.3, -6.22, 37.18], [-7.27, -3.88, 35.11], [-5.29, -4.71, 33.03], [-7.05, -6.01, 31.07], [-1.32, -3.05, 41.38], [-3.31, -3.85, 39.33], [-9.29, -4.63, 37.18], [-3.25, -2.4, 35.04], [-1.18, -3.09, 32.96], [-3.7, -2.81, 31.27], [-5.3, -1.47, 41.38], [-7.3, -2.26, 39.33], [-5.3, -3.04, 37.18], [-7.26, -0.74, 35.16], [-5.25, -1.17, 33.14], [-7.39, -1.31, 30.38], [-5.3, -10.98, 41.38], [-3.31, -0.68, 39.33], [-1.32, -1.46, 37.18], [-7.27, -10.38, 35.1], [-5.18, -11.05, 33.14], [-2.26, -0.41, 30.25], [-9.29, -9.4, 41.38], [-11.28, -10.19, 39.33], [-9.29, -10.97, 37.18], [-3.29, -8.63, 35.12], [-9.15, -9.25, 33.09], [-10.54, -9.56, 30.51], [-5.3, -7.81, 41.38], [-7.3, -8.61, 39.33], [-5.3, -9.39, 37.18], [-7.32, -6.98, 35.07], [-5.4, -8.0, 32.89], [-7.56, -8.9, 30.51]], "largest_force_eV_per_A": 0.043}, "notes_on_the_results": {"warnings": ["The joined cell has rearranged, moving an atom of Sn in Sn by 1.3 Å, and another search could end elsewhere.", "The comparison with measurements had no search of the whole zone, and took every spin–orbit shift from r²SCAN, so it doesn't test how the edges of Bi₂S₃ are found here."], "why_null": "Values of electron_barrier_eV, hole_barrier_eV and interface_dipole_eV that aren't known to be sound are left out."}, "run_times": ["structure search with the learned potential PET-MAD and D3 (122 atoms): 175 s on 16 vCPUs (Intel Xeon).", "r²SCAN+rVV10 potentials and edges of a bulk crystal in our DFT code (20 atoms): 10 s on 16 vCPUs (Intel Xeon).", "HSE06 band edges of a bulk crystal in our DFT code (20 atoms): 10 s on 60 vCPUs (AMD EPYC).", "r²SCAN+rVV10 relaxation of a slab in our DFT code, 3 runs (42 to 122 atoms): 43 to 290 s each on 16 vCPUs (AMD EPYC, Intel Xeon).", "r²SCAN+rVV10 single point of a slab in our DFT code (122 atoms): 172 s on 60 vCPUs (Intel Xeon).", "r²SCAN+rVV10 single point of a slab in our DFT code, 2 runs (42 to 80 atoms): 38 to 85 s each on 16 vCPUs (AMD EPYC).", "HSE06 band edges of Bi₂S₃, at listed points and over the zone, in our DFT code (20 atoms): 26 s on 16 vCPUs (AMD EPYC).", "HSE06 band edges of Bi₂S₃ over the zone, without and with spin–orbit coupling, each started from r²SCAN, in our DFT code (20 atoms): 191 s on 16 vCPUs (Intel Xeon)."]}